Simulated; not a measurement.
{"material": "Fm-3m Al(111) on Fddd Ag₂SeO₄(001)", "family": "metals on semiconductors and insulators", "design": {"substrate": "Ag2SeO4", "film": "Al", "fit": 1}, "method": "One abrupt interface between two stoichiometric slabs in vacuum, at 0 K, with the film strained to the substrate. Indices are on the axes of each space group's standard setting. Each crystal was relaxed beforehand in r²SCAN+rVV10 in VASP. The learned potential PET-MAD ranked its faces and endings, and with D3 chose the arrangement, and but for magnetic metals and some other magnets set the film's thinning and inner displacements and each slab's far face, which DFT holds as they are. r²SCAN+rVV10 in our DFT code (PAW, 480 eV, dipole correction) relaxed up to 6 Å on each side of the interface, and the same atoms of each slab alone, for up to three pairs of endings. The values are those of the pair with the highest work of separation less the cost of its two cuts, which is the potential's less what the bare slabs gain in DFT. Band edges are those of the unstrained bulk crystals in HSE06, plus any spin–orbit shift from r²SCAN in VASP, lined up by the atoms' potentials in each slab's middle, and followed to the interface along any field there.", "check_against_measurements": {"summary": "The barriers were compared with published measurements on 249 pairs, whatever face was measured and with a pair's two barriers related by its measured gap, and were 0.45 eV off for electrons and 0.53 for holes (root mean square), with the largest misses on wide gaps. Their differences between two substrates under one metal beat predicting none, though for electrons only narrowly without the gaps of over 5 eV, but those between two metals on one substrate didn't: they were 0.44 eV off against 0.38, though 70% of those measured at 0.2 eV or more had the right sign. The works were compared with those of 62 pairs, mostly from liquid drops on ceramics or glass and then raised by 28% (the median by which the solid metals' calculated surface energies exceed their liquids' measured surface tensions), and were 0.76 J/m² too high on average, most of all on nitrides, SiC and diamond, and their differences were worse than predicting none (1.04 against 0.54 J/m²). The dipole is unchecked. Where two metals' barriers were calculated to differ by 0.65 eV or more, the measured difference was typically a third of that, so a ranking of metals is the calculation's, and may not hold in real contacts. The 25 electron barriers that were calculated at 0.6 eV or less, with 1.5 eV or more for holes, were 0.5 eV too low on average. About a fifth of the library was added after this comparison: most of its magnets, ordered alloys and semimetals, every crystal of over 24 atoms, and those with Pr, Nd or a noble gas. Eleven electron barriers with those metals, seven of them Cr's, were then 0.77 eV off, or 0.43 without Cr on BN, which was 2.2 eV too low. Three more were stopped unfinished.", "properties": {"electron barrier": {"bar": "missed, with an error in a change of substrate of 0.63 eV, against a bar of 0.40 and 1.31 for predicting no change", "least_change_taken_as_resolved": "0.65 eV"}, "hole barrier": {"bar": "missed, with an error in a change of substrate of 0.80 eV, against a bar of 0.40 and 1.71 for predicting no change", "least_change_taken_as_resolved": "0.8 eV"}}, "failed": {"a barrier's change between two metals on one substrate": "an error of 0.44 eV, against a bar of 0.40 and 0.38 for predicting no change", "work of separation": "an error in a change of 1.04 J/m², against a bar of 0.45 and 0.54 for predicting no change"}}, "known_limit": "Against measurements of liquid metals on crystals with a gap, this method's works of separation did worse than predicting no change. They are those of ideal, clean faces, and can be many times the measured ones, above all on diamond, SiC and nitrides. Our DFT code often warns that a k-mesh, which is shifted off Γ, lacks the crystal's symmetry. For 107 bulk crystals with that warning, the HSE06 gaps were within 0.1 eV of VASP's. Its effect on the slabs is untested.", "warnings": ["Nothing tests how far the two crystals would react in time, or whether this interface could be grown. Other faces, endings or oxygen contents can give very different values."], "caution": "Some of these results are doubtful; see the notes after them.", "substrate": {"formula": "Ag2SeO4", "space_group": "Fddd", "lattice_lengths_A": [5.957, 10.39, 12.924], "face": "(001)", "cells_in_the_ending": 1, "outer_planes_before_relaxing": "O₂, Ag₂Se at 1.0 Å, O₂ at 1.9 Å", "on_the_relaxed_bare_face": "each element's outermost atom lies at a depth of 0.0 Å for O, 0.9 Å for Se and 1.0 Å for Ag", "hse06_gap_eV": 2.03, "r2scan_rvv10_gap_without_spin_orbit_coupling_eV": 0.72, "spin_orbit_coupling_included": true, "bare_ionisation_energy_eV": 7.26, "bare_electron_affinity_eV": 5.23}, "film": {"formula": "Al", "space_group": "Fm-3m", "lattice_lengths_A": [3.978, 3.978, 3.978], "face": "(111)", "cells_in_the_ending": 1, "outer_planes_before_relaxing": "Al, Al at 2.3 Å", "note": "The lattice lengths are the unstrained crystal's, and the bare levels the strained film's.", "bare_work_function_eV": 4.19}, "fit": "13 cells of Al(111) on 3 of Ag₂SeO₄(001), with [13-4] along [310], in 92.8 Å² and 225 atoms; the film is strained by +2.5% and +1.8% in the plane and −1.5% along its normal", "values": {"electron_barrier_eV": 0.66, "hole_barrier_eV": 1.38, "work_of_separation_J_per_m2": 4.11, "shortest_distance_across_A": 1.76, "interface_dipole_eV": -1.7}, "standard_errors": {}, "definitions": {"electron_barrier_eV": "The substrate's conduction edge less the Fermi level.", "hole_barrier_eV": "The Fermi level less the substrate's valence edge.", "work_of_separation_J_per_m2": "The energy to part the interface into two relaxed slabs, with the film still strained.", "shortest_distance_across_A": "The shortest distance between an atom of the substrate and one of the film.", "interface_dipole_eV": "How far joining raises the film's levels against the substrate's, from where a common vacuum level puts them."}, "search": ["the learned potential PET-MAD, with D3's dispersion, relaxed 32 placings, and has a work of separation of 4.02 J/m² for this one", "Ag₂SeO₄ ends, before relaxing and in one cell of its face, in O₂, Ag₂Se at 1.0 Å, O₂ at 1.9 Å"], "other_endings": [], "bonding": "shortest distance across 1.76 Å (Al–O, the film's atom first); contacts within 1.17 times their covalent radii and 0.7 Å of both atoms' shortest: Al–O 17.2 per nm² at 1.76–1.84 Å, Al–Ag 2.2 per nm² at 2.67–2.75 Å", "structure": {"cell_A": [[-8.936, -5.195, 0.0], [8.936, -5.195, 0.0], [0.0, 0.0, 48.0]], "symbols": "O O Ag Ag Se O O O O Ag Ag Se O O O O Ag Ag Se O O O O Ag Ag Se O O O O Ag Ag Se O O O O Ag Ag Se O O O O Ag Ag Se O O O O Ag Ag Se O O O O Ag Ag Se O O O O Ag Ag Se O O O O Ag Ag Se O O O O Ag Ag Se O O O O Ag Ag Se O O O O Ag Ag Se O O O O Ag Ag Se O O O O Ag Ag Se O O O O Ag Ag Se O O O O Ag Ag Se O O O O Ag Ag Se O O O O Ag Ag Se O O O O Ag Ag Se O O Al Al Al Al Al Al Al Al Al Al Al Al Al Al Al Al Al Al Al Al Al Al Al Al Al Al Al Al Al Al Al Al Al Al Al Al Al Al Al Al Al Al Al Al Al Al Al Al Al Al Al Al Al Al Al Al Al Al Al Al Al Al Al Al Al Al Al Al Al Al Al Al Al Al Al Al Al Al", "substrate_atoms": 147, "positions_from_the_learned_potential_A": [[-0.94, -1.01, 6.77], [-2.04, -4.16, 6.78], [-2.9, -1.85, 7.76], [-0.07, -3.32, 7.77], [-2.98, -5.19, 7.67], [2.0, -4.21, 8.62], [3.96, -6.17, 8.61], [-0.55, -3.58, 10.1], [-2.44, -1.61, 10.1], [4.42, -5.93, 10.96], [1.54, -4.46, 10.96], [-1.49, -2.6, 11.04], [-0.55, -1.6, 11.98], [-2.43, -3.59, 11.98], [5.02, -6.19, 13.3], [0.94, -4.2, 13.3], [-0.0, -1.89, 14.26], [-2.98, -3.3, 14.26], [-0.0, -5.2, 14.26], [-0.94, -4.2, 15.21], [6.89, -6.19, 15.21], [-3.53, -3.59, 16.53], [0.55, -1.6, 16.53], [7.45, -5.9, 17.49], [-1.49, -4.49, 17.49], [-4.47, -2.6, 17.49], [5.4, -6.8, 18.44], [0.55, -3.59, 18.44], [-0.94, -0.99, 19.76], [-2.04, -4.2, 19.76], [-2.98, -1.89, 20.72], [0.0, -3.3, 20.72], [-2.98, -5.2, 20.72], [2.04, -4.2, 21.67], [3.91, -6.19, 21.67], [-0.55, -3.59, 22.99], [-2.43, -1.6, 22.99], [4.41, -5.84, 23.84], [1.55, -4.26, 23.94], [-1.48, -2.58, 23.94], [-0.45, -1.68, 24.87], [-2.46, -3.5, 24.9], [5.39, -6.12, 25.88], [1.09, -4.28, 26.34], [0.18, -2.46, 27.22], [-2.67, -3.94, 27.3], [0.28, -5.86, 26.24], [-0.78, -5.18, 29.19], [7.56, -5.83, 27.34], [-3.92, -6.21, 6.77], [3.92, -4.16, 6.78], [3.05, -1.85, 7.76], [-3.05, -8.52, 7.77], [2.98, -5.19, 7.67], [-0.98, -9.4, 8.62], [0.98, -0.97, 8.61], [5.41, -3.58, 10.1], [-5.42, -6.8, 10.1], [-7.5, -5.93, 10.96], [7.49, -4.46, 10.96], [-4.47, -7.79, 11.04], [-3.53, -6.8, 11.98], [3.53, -3.59, 11.98], [-6.89, -6.19, 13.3], [6.89, -4.2, 13.3], [-2.98, -7.09, 14.26], [2.98, -3.3, 14.26], [5.96, -5.2, 14.26], [5.02, -4.2, 15.21], [-5.02, -6.19, 15.21], [2.43, -3.59, 16.53], [-2.43, -6.8, 16.53], [-4.47, -5.9, 17.49], [4.47, -4.49, 17.49], [1.49, -2.6, 17.49], [2.43, -1.6, 18.44], [-2.43, -8.79, 18.44], [-3.91, -6.19, 19.76], [3.91, -4.2, 19.76], [2.98, -1.89, 20.72], [-2.98, -8.5, 20.72], [2.98, -5.2, 20.72], [-0.94, -9.4, 21.67], [0.94, -0.99, 21.67], [5.4, -3.59, 22.99], [-5.4, -6.8, 22.99], [-7.35, -5.95, 24.08], [7.57, -4.51, 23.87], [-4.43, -7.75, 23.96], [-3.55, -6.71, 24.89], [3.59, -3.51, 24.98], [-6.61, -6.2, 26.54], [-2.14, -8.97, 25.92], [-2.9, -7.06, 27.46], [3.24, -3.18, 27.3], [6.06, -4.96, 26.87], [6.76, -4.7, 29.52], [-5.72, -6.37, 29.51], [2.04, -6.21, 6.77], [0.94, -9.36, 6.78], [0.07, -7.04, 7.76], [2.9, -8.52, 7.77], [-0.0, -10.38, 7.67], [-3.96, -4.21, 8.62], [-2.0, -6.17, 8.61], [2.43, -8.78, 10.1], [0.54, -6.8, 10.1], [-1.54, -5.93, 10.96], [-4.42, -4.46, 10.96], [1.49, -7.79, 11.04], [2.43, -6.8, 11.98], [0.55, -8.79, 11.98], [-0.94, -6.19, 13.3], [-5.02, -4.2, 13.3], [2.98, -7.09, 14.26], [0.0, -8.5, 14.26], [-5.96, -5.2, 14.26], [-6.89, -4.2, 15.21], [0.94, -6.19, 15.21], [-0.55, -8.79, 16.53], [3.53, -6.8, 16.53], [1.49, -5.9, 17.49], [-7.45, -4.49, 17.49], [-1.49, -7.79, 17.49], [-0.55, -6.8, 18.44], [-5.4, -3.59, 18.44], [2.04, -6.19, 19.76], [0.94, -9.4, 19.76], [-0.0, -7.09, 20.72], [2.98, -8.5, 20.72], [0.0, 0.0, 20.72], [-3.91, -4.2, 21.67], [-2.04, -6.19, 21.67], [2.43, -8.79, 22.99], [0.55, -6.8, 22.99], [-1.53, -5.88, 23.9], [-4.52, -4.4, 24.03], [1.53, -7.76, 23.94], [2.52, -6.82, 24.87], [0.59, -8.75, 24.9], [-1.48, -5.62, 26.35], [-5.1, -3.89, 26.29], [4.34, -7.21, 27.67], [0.03, -8.66, 27.25], [-6.38, -4.62, 27.18], [-8.35, -5.49, 29.29], [1.92, -5.91, 29.09], [4.65, -6.68, 41.23], [3.51, -5.48, 38.94], [3.05, -7.08, 36.68], [4.66, -6.68, 34.42], [3.51, -5.51, 32.18], [2.96, -7.2, 29.92], [-1.54, -2.29, 41.23], [6.26, -6.28, 38.94], [-3.13, -2.68, 36.68], [-1.53, -2.28, 34.42], [6.28, -6.31, 32.19], [-3.16, -2.76, 29.77], [6.71, -4.69, 41.23], [5.57, -3.49, 38.94], [5.12, -5.08, 36.68], [6.72, -4.68, 34.42], [5.5, -3.41, 32.12], [5.09, -5.27, 29.99], [1.21, -3.09, 41.23], [0.07, -1.89, 38.94], [-0.38, -3.48, 36.68], [1.22, -3.08, 34.42], [0.06, -1.87, 32.14], [-0.47, -3.5, 29.81], [-8.41, -5.49, 41.23], [-0.61, -9.48, 38.94], [-1.07, -0.68, 36.68], [-8.4, -5.48, 34.42], [-0.63, -9.46, 32.22], [-1.11, -0.9, 29.08], [-0.16, -7.88, 41.23], [-1.3, -6.68, 38.94], [-1.76, -8.28, 36.68], [-0.15, -7.88, 34.42], [-1.3, -6.66, 32.13], [-1.67, -8.18, 29.87], [3.96, -3.89, 41.23], [2.82, -2.69, 38.94], [2.37, -4.28, 36.68], [3.97, -3.88, 34.42], [2.8, -2.7, 32.17], [2.48, -4.34, 29.8], [-5.66, -6.28, 41.23], [-6.8, -5.08, 38.94], [1.68, -1.48, 36.68], [-5.65, -6.28, 34.42], [-6.75, -5.07, 32.19], [1.55, -1.78, 29.79], [2.59, -8.68, 41.23], [1.45, -7.48, 38.94], [0.99, -9.08, 36.68], [2.6, -8.68, 34.42], [1.43, -7.44, 32.21], [0.97, -9.07, 30.05], [1.9, -5.88, 41.23], [0.76, -4.69, 38.94], [0.3, -6.28, 36.68], [1.91, -5.88, 34.42], [0.76, -4.69, 32.15], [0.29, -6.49, 28.63], [-2.91, -7.08, 41.23], [-4.05, -5.88, 38.94], [-4.51, -7.48, 36.68], [-2.9, -7.08, 34.42], [-4.03, -5.86, 32.13], [-4.45, -7.65, 29.52], [-3.6, -4.29, 41.23], [-4.74, -3.09, 38.94], [-5.19, -4.68, 36.68], [-3.59, -4.28, 34.42], [-4.71, -3.13, 32.11], [-5.2, -4.62, 29.54], [-0.85, -5.09, 41.23], [-1.99, -3.89, 38.94], [-2.44, -5.48, 36.68], [-0.84, -5.08, 34.42], [-1.99, -3.88, 32.14], [-2.52, -5.51, 29.74]], "relaxed_positions_A": [[-0.94, -1.01, 6.77], [-2.04, -4.16, 6.78], [-2.9, -1.85, 7.76], [-0.07, -3.32, 7.77], [-2.98, -5.19, 7.67], [2.0, -4.21, 8.62], [3.96, -6.17, 8.61], [-0.55, -3.58, 10.1], [-2.44, -1.61, 10.1], [4.42, -5.93, 10.96], [1.54, -4.46, 10.96], [-1.49, -2.6, 11.04], [-0.55, -1.6, 11.98], [-2.43, -3.59, 11.98], [5.02, -6.19, 13.3], [0.94, -4.2, 13.3], [0.0, -1.89, 14.26], [-2.98, -3.3, 14.26], [0.0, -5.2, 14.26], [-0.94, -4.2, 15.21], [6.89, -6.19, 15.21], [-3.53, -3.59, 16.53], [0.55, -1.6, 16.53], [7.45, -5.9, 17.49], [-1.49, -4.49, 17.49], [-4.47, -2.6, 17.49], [5.4, -6.8, 18.44], [0.55, -3.59, 18.44], [-0.94, -0.99, 19.76], [-2.04, -4.2, 19.76], [-2.98, -1.89, 20.72], [0.0, -3.3, 20.72], [-2.98, -5.2, 20.72], [2.04, -4.2, 21.67], [3.91, -6.19, 21.67], [-0.55, -3.59, 22.99], [-2.43, -1.6, 22.99], [4.36, -5.89, 23.86], [1.66, -4.27, 23.94], [-1.4, -2.51, 23.94], [-0.38, -1.51, 24.74], [-2.29, -3.4, 25.02], [5.38, -6.04, 25.85], [0.59, -4.28, 26.04], [0.9, -3.0, 27.76], [-1.96, -3.22, 27.45], [-0.22, -5.8, 26.18], [-0.75, -5.3, 29.34], [7.71, -5.59, 27.1], [-3.92, -6.21, 6.77], [3.92, -4.16, 6.78], [3.05, -1.85, 7.76], [-3.05, -8.52, 7.77], [2.98, -5.19, 7.67], [-0.98, -9.4, 8.62], [0.98, -0.97, 8.61], [5.41, -3.58, 10.1], [-5.42, -6.8, 10.1], [-7.5, -5.93, 10.96], [7.49, -4.46, 10.96], [-4.47, -7.79, 11.04], [-3.53, -6.8, 11.98], [3.53, -3.59, 11.98], [-6.89, -6.19, 13.3], [6.89, -4.2, 13.3], [-2.98, -7.09, 14.26], [2.98, -3.3, 14.26], [5.96, -5.2, 14.26], [5.02, -4.2, 15.21], [-5.02, -6.19, 15.21], [2.43, -3.59, 16.53], [-2.43, -6.8, 16.53], [-4.47, -5.9, 17.49], [4.47, -4.49, 17.49], [1.49, -2.6, 17.49], [2.43, -1.6, 18.44], [-2.43, -8.79, 18.44], [-3.91, -6.19, 19.76], [3.91, -4.2, 19.76], [2.98, -1.89, 20.72], [-2.98, -8.5, 20.72], [2.98, -5.2, 20.72], [-0.94, -9.4, 21.67], [0.94, -0.99, 21.67], [5.4, -3.59, 22.99], [-5.4, -6.8, 22.99], [-7.23, -5.94, 24.14], [7.51, -4.5, 23.89], [-4.38, -7.7, 23.94], [-3.46, -6.61, 24.77], [3.66, -3.42, 25.02], [-6.38, -6.21, 26.5], [-2.28, -8.79, 25.88], [-2.8, -7.12, 27.76], [3.61, -3.13, 27.3], [6.09, -4.87, 26.81], [6.79, -4.94, 29.48], [-5.73, -6.36, 29.5], [2.04, -6.21, 6.77], [0.94, -9.36, 6.78], [0.07, -7.04, 7.76], [2.9, -8.52, 7.77], [-0.0, -10.38, 7.67], [-3.96, -4.21, 8.62], [-2.0, -6.17, 8.61], [2.43, -8.78, 10.1], [0.54, -6.8, 10.1], [-1.54, -5.93, 10.96], [-4.42, -4.46, 10.96], [1.49, -7.79, 11.04], [2.43, -6.8, 11.98], [0.55, -8.79, 11.98], [-0.94, -6.19, 13.3], [-5.02, -4.2, 13.3], [2.98, -7.09, 14.26], [0.0, -8.5, 14.26], [-5.96, -5.2, 14.26], [-6.89, -4.2, 15.21], [0.94, -6.19, 15.21], [-0.55, -8.79, 16.53], [3.53, -6.8, 16.53], [1.49, -5.9, 17.49], [-7.45, -4.49, 17.49], [-1.49, -7.79, 17.49], [-0.55, -6.8, 18.44], [-5.4, -3.59, 18.44], [2.04, -6.19, 19.76], [0.94, -9.4, 19.76], [0.0, -7.09, 20.72], [2.98, -8.5, 20.72], [0.0, 0.0, 20.72], [-3.91, -4.2, 21.67], [-2.04, -6.19, 21.67], [2.43, -8.79, 22.99], [0.55, -6.8, 22.99], [-1.47, -5.78, 23.85], [-4.39, -4.31, 24.08], [1.51, -7.77, 23.94], [2.37, -6.77, 24.93], [0.57, -8.77, 24.89], [-1.81, -5.39, 26.79], [-5.04, -3.79, 26.27], [4.46, -7.25, 27.68], [0.11, -8.68, 27.22], [-6.26, -4.62, 27.15], [-8.35, -5.49, 29.24], [1.92, -5.96, 28.99], [4.61, -6.8, 41.27], [3.47, -5.6, 38.98], [3.01, -7.2, 36.72], [4.62, -6.8, 34.46], [3.47, -5.61, 32.17], [2.92, -7.22, 29.87], [-1.58, -2.41, 41.27], [6.22, -6.4, 38.98], [-3.17, -2.8, 36.72], [-1.57, -2.4, 34.46], [6.22, -6.45, 32.2], [-3.21, -2.87, 29.87], [6.67, -4.8, 41.27], [5.53, -3.6, 38.98], [5.08, -5.2, 36.72], [6.68, -4.8, 34.46], [5.47, -3.54, 32.17], [5.1, -5.34, 29.97], [1.17, -3.21, 41.27], [0.03, -2.01, 38.98], [-0.42, -3.6, 36.72], [1.18, -3.2, 34.46], [0.01, -1.98, 32.17], [-0.47, -3.59, 29.92], [-8.45, -5.6, 41.27], [-0.66, -9.6, 38.98], [-1.11, -0.8, 36.72], [-8.44, -5.6, 34.46], [-0.64, -9.56, 32.27], [-1.02, -0.96, 28.76], [-0.2, -8.0, 41.27], [-1.34, -6.8, 38.98], [-1.8, -8.4, 36.72], [-0.19, -8.0, 34.46], [-1.32, -6.8, 32.21], [-1.81, -8.41, 29.97], [3.92, -4.01, 41.27], [2.78, -2.81, 38.98], [2.33, -4.4, 36.72], [3.93, -4.0, 34.46], [2.75, -2.83, 32.17], [2.47, -4.37, 29.68], [-5.7, -6.4, 41.27], [-6.84, -5.2, 38.98], [1.64, -1.6, 36.72], [-5.69, -6.4, 34.46], [-6.82, -5.14, 32.25], [1.55, -1.69, 29.9], [2.55, -8.8, 41.27], [1.41, -7.6, 38.98], [0.95, -9.2, 36.72], [2.55, -8.8, 34.46], [1.38, -7.52, 32.21], [0.89, -9.05, 29.99], [1.86, -6.0, 41.27], [0.72, -4.8, 38.98], [0.26, -6.4, 36.72], [1.87, -6.0, 34.46], [0.74, -4.78, 32.21], [0.28, -6.55, 28.6], [-2.95, -7.2, 41.27], [-4.09, -6.0, 38.98], [-4.55, -7.6, 36.72], [-2.94, -7.2, 34.46], [-4.09, -5.99, 32.2], [-4.49, -7.66, 29.77], [-3.64, -4.4, 41.27], [-4.78, -3.21, 38.98], [-5.24, -4.8, 36.72], [-3.63, -4.4, 34.46], [-4.8, -3.21, 32.14], [-5.19, -4.66, 29.57], [-0.89, -5.2, 41.27], [-2.03, -4.0, 38.98], [-2.49, -5.6, 36.72], [-0.88, -5.2, 34.46], [-2.03, -3.98, 32.21], [-2.46, -5.59, 29.92]], "largest_force_eV_per_A": 0.035}, "notes_on_the_results": {"warnings": ["The joined cell has rearranged, moving an atom of O in Ag₂SeO₄ by 2.3 Å and an atom of Al in Al by 1.3 Å, and another search could end elsewhere.", "The crystals have begun to react or mix, and the values include that. These atoms have lost at least half of their shortest bonds to their own crystal, and are bonded to the other: 3 Ag of Ag₂SeO₄ (from O to Al), 2 Se of Ag₂SeO₄ (from O to Al) and 5 O of Ag₂SeO₄ (from Se to Al)."]}, "run_times": ["structure search with the learned potential PET-MAD and D3 (225 atoms): 902 s on 16 vCPUs (AMD EPYC).", "r²SCAN+rVV10 potentials and edges of a bulk crystal in our DFT code (14 atoms): 7 s on 16 vCPUs (AMD EPYC).", "HSE06 band edges of a bulk crystal in our DFT code (14 atoms): 20 s on 16 vCPUs (AMD EPYC).", "r²SCAN+rVV10 relaxation of a slab in our DFT code, 3 runs (78 to 225 atoms): 43 to 1,080 s each on 16 vCPUs (AMD EPYC, Intel Xeon).", "r²SCAN+rVV10 single point of a slab in our DFT code (225 atoms): 469 s on 60 vCPUs (AMD EPYC).", "r²SCAN+rVV10 single point of a slab in our DFT code, 2 runs (78 to 147 atoms): 19 to 243 s each on 16 vCPUs (AMD EPYC, Intel Xeon)."]}